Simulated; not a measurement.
{"material": "I23 Bi₁₂GeO₂₀(110) on Fm-3m HfO₂(110)", "family": "junctions of semiconductors and insulators", "design": {"substrate": "HfO2 Fm-3m", "film": "Bi12GeO20", "fit": 1}, "method": "One abrupt interface between two stoichiometric slabs in vacuum, at 0 K, with the film strained to the substrate. Indices are on the axes of each space group's standard setting. Each crystal was relaxed beforehand in r²SCAN+rVV10 in VASP. The learned potential PET-MAD ranked its faces and endings, and with D3 chose the arrangement, and but for magnetic metals and some other magnets set the film's thinning and inner displacements and each slab's far face, which DFT holds as they are. r²SCAN+rVV10 in our DFT code (PAW, 480 eV, dipole correction) relaxed up to 6 Å on each side of the interface, and the same atoms of each slab alone, for up to three pairs of endings. The values are those of the pair with the highest work of separation less the cost of its two cuts, which is the potential's less what the bare slabs gain in DFT. Band edges are those of the unstrained bulk crystals in HSE06, plus any spin–orbit shift, lined up by the atoms' potentials in each slab's middle, and followed to the interface along any field there. The spin–orbit shifts of Bi₁₂GeO₂₀ are HSE06's own, on that build. They're how far the whole zone's edges move, against the mean potential, when the coupling is turned on. The spin–orbit shifts of HfO₂ are from r²SCAN in VASP.", "check_against_measurements": {"summary": "The valence offsets were compared with published measurements on 103 pairs, whatever face was measured, and the conduction offsets on 40, many of them derived from measured gaps. They were 0.91 and 0.93 eV off (root mean square). Half of the valence offsets were within 0.38 eV, but 19 missed by over 1 eV, and the worst by 3.9 eV. Sorted afterwards, those with a face that is said to be made neutral by a partly filled plane, or with a warning of a field, did no better than predicting no change, and those with a gap of over 6 eV were about 1.2 eV off. The work and the dipole are unchecked. About a fifth of the library was added after this comparison: most of its magnets, ordered alloys and semimetals, every crystal of over 24 atoms, and those with Pr, Nd or a noble gas.", "properties": {"valence offset": {"bar": "missed, with a mean error in a change of 0.92 eV, against a bar of 0.35 and 1.76 for predicting no change", "least_change_taken_as_resolved": "0.95 eV"}, "conduction offset": {"bar": "missed, with a mean error in a change of 0.70 eV, against a bar of 0.35 and 1.42 for predicting no change", "least_change_taken_as_resolved": "0.95 eV"}}}, "known_limit": "Our DFT code often warns that a k-mesh, which is shifted off Γ, lacks the crystal's symmetry. For 107 bulk crystals with that warning, the HSE06 gaps were within 0.1 eV of VASP's. Its effect on the slabs is untested.", "warnings": ["Only those faces of Bi₁₂GeO₂₀ that have small cells were tried, so it may have one of lower energy.", "Nothing tests how far the two crystals would react in time, or whether this interface could be grown. Other faces, endings or oxygen contents can give very different values."], "caution": "Some of these results are doubtful; see the notes after them.", "substrate": {"formula": "HfO2", "space_group": "Fm-3m", "lattice_lengths_A": [5.038, 5.038, 5.038], "face": "(110)", "cells_in_the_ending": 1, "outer_planes_before_relaxing": "HfO₂, HfO₂ at 1.8 Å", "on_the_relaxed_bare_face": "each element's outermost atom lies at a depth of 0.0 Å for O and 0.3 Å for Hf", "hse06_gap_eV": 5.43, "r2scan_rvv10_gap_without_spin_orbit_coupling_eV": 4.29, "spin_orbit_coupling_included": true, "bare_ionisation_energy_eV": 6.62, "bare_electron_affinity_eV": 1.19}, "film": {"formula": "Bi12GeO20", "space_group": "I23", "lattice_lengths_A": [10.113, 10.113, 10.113], "face": "(110)", "cells_in_the_ending": 1, "outer_planes_before_relaxing": "Bi, O₄ at 0.9 Å, Bi₂ at 1.3 Å, O₂ at 1.8 Å (the cut goes through a plane of Bi₂, and leaves it partly filled, with Bi)", "on_the_relaxed_bare_face": "each element's outermost atom lies at a depth of 0.0 Å for Bi, 0.3 Å for O and 3.3 Å for Ge", "note": "The lattice lengths are the unstrained crystal's, and the bare levels the strained film's.", "hse06_gap_eV": 3.22, "r2scan_rvv10_gap_without_spin_orbit_coupling_eV": 2.82, "spin_orbit_coupling_included": true, "bare_ionisation_energy_eV": 6.23, "bare_electron_affinity_eV": 3.01}, "fit": "1 cell of Bi₁₂GeO₂₀(110) on 4 of HfO₂(110), with [1-11] along [1-1-1], in 71.8 Å² and 231 atoms; the film is strained by −0.4% and −0.4% in the plane and +0.5% along its normal", "values": {"valence_offset_eV": 0.69, "conduction_offset_eV": -1.53, "work_of_separation_J_per_m2": 1.66, "shortest_distance_across_A": 2.06, "interface_dipole_eV": 0.29, "alignment": "straddling (type I), with the lower conduction edge in Bi₁₂GeO₂₀ and the higher valence edge in Bi₁₂GeO₂₀"}, "standard_errors": {}, "definitions": {"valence_offset_eV": "The film's valence edge less the substrate's.", "conduction_offset_eV": "The film's conduction edge less the substrate's.", "work_of_separation_J_per_m2": "The energy to part the interface into two relaxed slabs, with the film still strained.", "shortest_distance_across_A": "The shortest distance between an atom of the substrate and one of the film.", "interface_dipole_eV": "How far joining raises the film's levels against the substrate's, from where a common vacuum level puts them."}, "search": ["the learned potential PET-MAD, with D3's dispersion, relaxed 32 placings, and has a work of separation of 1.68 J/m² for this one", "HfO₂ ends, before relaxing and in one cell of its face, in HfO₂, HfO₂ at 1.8 Å", "Bi₁₂GeO₂₀ ends, before relaxing and in one cell of its face, in Bi, O₄ at 0.9 Å, Bi₂ at 1.3 Å, O₂ at 1.8 Å (the cut goes through a plane of Bi₂, and leaves it partly filled, with Bi)", "Bi₁₂GeO₂₀ is chiral, and the search may have laid it in either hand"], "other_endings": [], "bonding": "shortest distance across 2.06 Å (O–Hf, the film's atom first); contacts within 1.17 times their covalent radii and 0.7 Å of both atoms' shortest: O–Hf 4.2 per nm² at 2.06–2.13 Å, Bi–O 2.8 per nm² at 2.26–2.37 Å", "structure": {"cell_A": [[7.125, 5.038, 0.0], [-7.125, 5.038, 0.0], [0.0, 0.0, 56.0]], "symbols": "Hf O O Hf O O Hf O O Hf O O Hf O O Hf O O Hf O O Hf O O Hf O O Hf O O Hf O O Hf O O Hf O O Hf O O Hf O O Hf O O Hf O O Hf O O Hf O O Hf O O Hf O O Hf O O Hf O O Hf O O Hf O O Hf O O Hf O O Hf O O Hf O O Hf O O Hf O O Hf O O Hf O O Hf O O Hf O O Hf O O Hf O O Hf O O Hf O O Hf O O Hf O O Hf O O Hf O O Hf O O Bi O O O O Bi Bi O O O Bi Bi Bi O Ge O O O O O Bi Bi Bi O O O Bi Bi O O O O Bi Bi O O O O Bi Bi O O O Bi Bi Bi O Ge O O O O O Bi Bi Bi O O O Bi Bi O O O O Bi Bi O O O O Bi Bi O O O Bi Bi Bi O Ge O O O O O Bi Bi Bi O O O Bi Bi O O O O Bi", "substrate_atoms": 132, "positions_from_the_learned_potential_A": [[0.0, 5.03, 7.81], [-1.78, 6.25, 7.55], [5.34, 3.82, 7.55], [-1.78, 7.55, 9.2], [0.0, 8.8, 9.37], [-3.56, 6.3, 9.38], [-3.56, 5.04, 11.23], [-1.78, 6.3, 11.16], [5.34, 3.78, 11.16], [-1.78, 7.56, 12.94], [3.56, 3.78, 12.94], [-0.0, 6.3, 12.94], [-3.56, 5.04, 14.72], [-1.78, 6.3, 14.72], [-1.78, 8.82, 14.72], [-1.78, 7.56, 16.5], [3.56, 3.78, 16.5], [-3.56, 6.3, 16.5], [-3.56, 5.04, 18.28], [-1.78, 6.3, 18.28], [-1.78, 8.82, 18.28], [-1.78, 7.56, 20.07], [3.56, 3.78, 20.07], [-3.56, 6.3, 20.07], [-3.6, 5.07, 21.81], [-1.78, 6.44, 21.83], [5.35, 3.89, 21.95], [-1.78, 7.53, 23.76], [3.43, 3.59, 23.6], [-3.47, 6.19, 23.63], [-3.53, 4.96, 25.28], [-1.8, 6.23, 25.58], [5.35, 4.05, 25.3], [-3.56, 5.03, 7.81], [-5.34, 6.25, 7.55], [1.78, 3.82, 7.55], [1.78, 2.52, 9.2], [3.56, 3.76, 9.37], [0.0, 1.26, 9.38], [7.12, 5.04, 11.23], [1.78, 1.26, 11.16], [1.78, 3.78, 11.16], [1.78, 2.52, 12.94], [-0.0, 3.78, 12.94], [-3.56, 6.3, 12.94], [0.0, 0.0, 14.72], [1.78, 1.26, 14.72], [1.78, 3.78, 14.72], [1.78, 2.52, 16.5], [0.0, 3.78, 16.5], [0.0, 1.26, 16.5], [0.0, 0.0, 18.28], [1.78, 1.26, 18.28], [1.78, 3.78, 18.28], [1.78, 2.52, 20.07], [-0.0, 3.78, 20.07], [-0.0, 1.26, 20.07], [0.0, 10.05, 21.83], [1.69, 1.38, 21.96], [1.79, 3.94, 21.72], [1.71, 2.38, 23.82], [0.06, 3.67, 23.56], [-0.24, 1.15, 23.89], [0.23, 9.82, 25.38], [-5.3, 6.11, 25.35], [1.66, 3.64, 25.52], [3.56, 5.03, 7.81], [1.78, 6.25, 7.55], [-5.34, 3.82, 7.55], [1.78, 7.55, 9.2], [-3.56, 3.76, 9.37], [0.0, 6.3, 9.38], [-0.0, 5.04, 11.23], [1.78, 6.3, 11.16], [-5.34, 3.78, 11.16], [1.78, 7.56, 12.94], [0.0, 8.82, 12.94], [3.56, 6.3, 12.94], [0.0, 5.04, 14.72], [1.78, 6.3, 14.72], [1.78, 8.82, 14.72], [1.78, 7.56, 16.5], [0.0, 8.82, 16.5], [0.0, 6.3, 16.5], [0.0, 5.04, 18.28], [1.78, 6.3, 18.28], [1.78, 8.82, 18.28], [1.78, 7.56, 20.07], [0.0, 8.82, 20.07], [0.0, 6.3, 20.07], [0.03, 5.07, 21.82], [1.85, 6.42, 21.96], [-5.35, 3.94, 21.73], [1.82, 7.42, 23.81], [0.13, 8.65, 23.63], [-0.1, 6.17, 23.66], [-0.04, 4.94, 25.35], [1.72, 6.12, 25.34], [1.91, 8.68, 25.49], [0.0, 10.07, 7.81], [5.34, 6.25, 7.55], [-1.78, 3.82, 7.55], [-1.78, 2.52, 9.2], [0.0, 3.76, 9.37], [3.56, 6.3, 9.38], [3.56, 5.04, 11.23], [-1.78, 1.26, 11.16], [-1.78, 3.78, 11.16], [-1.78, 2.52, 12.94], [-3.56, 3.78, 12.94], [-0.0, 1.26, 12.94], [3.56, 5.04, 14.72], [5.34, 6.3, 14.72], [-1.78, 3.78, 14.72], [-1.78, 2.52, 16.5], [-3.56, 3.78, 16.5], [3.56, 6.3, 16.5], [3.56, 5.04, 18.28], [5.34, 6.3, 18.28], [-1.78, 3.78, 18.28], [-1.78, 2.52, 20.07], [-3.56, 3.78, 20.07], [3.56, 6.3, 20.07], [3.56, 5.01, 21.82], [-1.78, 1.37, 21.81], [-1.78, 3.91, 21.86], [-1.77, 2.6, 23.5], [-3.62, 3.67, 23.54], [3.79, 6.19, 23.86], [3.32, 4.78, 25.31], [3.67, 5.17, 27.24], [-1.78, 3.62, 25.36], [2.23, 7.79, 48.45], [-4.12, 4.89, 48.16], [-2.95, 2.42, 47.85], [6.24, 4.84, 47.73], [-1.0, 5.04, 47.59], [-6.0, 5.73, 47.31], [0.95, 4.2, 47.23], [1.68, 6.14, 47.09], [1.37, 8.73, 46.66], [3.18, 3.46, 46.48], [-2.59, 4.24, 46.61], [4.74, 5.56, 46.5], [-0.5, 7.54, 46.13], [-1.06, 2.23, 45.96], [3.23, 2.4, 45.11], [-2.45, 6.44, 45.05], [-5.3, 6.31, 45.22], [0.52, 4.31, 45.13], [6.0, 4.3, 45.03], [0.48, 7.22, 44.25], [-0.33, 2.49, 44.04], [1.91, 5.56, 43.94], [-5.03, 4.12, 43.71], [3.15, 3.3, 43.6], [-2.03, 3.7, 43.42], [4.96, 6.07, 43.19], [5.63, 4.11, 42.91], [-1.72, 5.63, 42.68], [-6.58, 4.9, 42.55], [0.72, 4.83, 42.36], [2.39, 7.5, 42.31], [-3.89, 5.41, 42.27], [2.21, 2.19, 41.54], [-2.85, 2.2, 41.45], [3.24, 5.41, 40.72], [-3.04, 7.52, 40.68], [-1.38, 4.84, 40.63], [5.94, 4.9, 40.44], [1.08, 5.62, 40.31], [0.84, 9.14, 40.08], [-5.57, 6.04, 39.77], [1.37, 3.69, 39.59], [-3.87, 3.36, 39.35], [4.37, 4.16, 39.26], [-2.53, 5.55, 39.05], [-0.36, 2.48, 38.94], [-1.14, 7.27, 38.76], [3.23, 7.38, 37.9], [4.66, 6.35, 37.89], [1.82, 6.33, 37.91], [0.47, 9.35, 37.9], [-1.1, 4.31, 37.9], [0.5, 2.22, 37.04], [-0.3, 7.53, 36.86], [-5.24, 5.56, 36.74], [2.1, 4.16, 36.54], [-3.88, 3.36, 36.45], [5.11, 3.69, 36.2], [-2.2, 6.04, 36.03], [-1.5, 4.11, 35.72], [5.4, 5.63, 35.49], [0.54, 4.9, 35.36], [-6.4, 4.83, 35.17], [2.39, 2.46, 35.12], [3.24, 5.41, 35.09], [2.21, 7.23, 34.35], [-2.85, 7.24, 34.26], [-3.88, 5.41, 33.53], [-3.04, 2.48, 33.49], [5.75, 4.84, 33.44], [-1.19, 4.9, 33.25], [-6.04, 5.62, 33.12], [0.84, 4.11, 32.89], [1.58, 6.04, 32.62], [1.4, 8.74, 32.34], [3.29, 3.33, 32.27], [-2.77, 4.13, 32.08], [4.59, 5.56, 31.85], [-0.27, 7.51, 31.65], [-1.06, 2.22, 31.67], [3.2, 2.38, 30.8], [-2.55, 6.33, 30.63], [1.73, 1.42, 30.81], [0.46, 4.38, 30.69], [5.97, 4.25, 30.7], [0.43, 7.28, 29.67], [-0.15, 2.51, 29.82], [1.62, 5.52, 28.93], [-5.42, 4.28, 28.79], [3.19, 3.46, 29.42], [-2.0, 3.77, 29.16], [4.99, 6.13, 29.24], [5.16, 4.11, 28.56], [-1.91, 5.74, 28.39], [0.15, 9.83, 27.45], [0.05, 5.04, 27.48], [2.45, 7.48, 28.12], [-3.68, 4.93, 27.4], [-2.68, 2.32, 27.54]], "relaxed_positions_A": [[0.0, 5.03, 7.81], [-1.78, 6.25, 7.55], [5.34, 3.82, 7.55], [-1.78, 7.55, 9.2], [0.0, 8.8, 9.37], [-3.56, 6.3, 9.38], [-3.56, 5.04, 11.23], [-1.78, 6.3, 11.16], [5.34, 3.78, 11.16], [-1.78, 7.56, 12.94], [3.56, 3.78, 12.94], [0.0, 6.3, 12.94], [-3.56, 5.04, 14.72], [-1.78, 6.3, 14.72], [-1.78, 8.82, 14.72], [-1.78, 7.56, 16.5], [3.56, 3.78, 16.5], [-3.56, 6.3, 16.5], [-3.56, 5.04, 18.28], [-1.78, 6.3, 18.28], [-1.78, 8.82, 18.28], [-1.78, 7.56, 20.07], [3.56, 3.78, 20.07], [-3.56, 6.3, 20.07], [-3.6, 5.07, 21.82], [-1.78, 6.45, 21.83], [5.35, 3.9, 21.95], [-1.78, 7.53, 23.77], [3.42, 3.58, 23.59], [-3.47, 6.18, 23.64], [-3.53, 4.95, 25.29], [-1.8, 6.23, 25.58], [5.36, 4.04, 25.29], [-3.56, 5.03, 7.81], [-5.34, 6.25, 7.55], [1.78, 3.82, 7.55], [1.78, 2.52, 9.2], [3.56, 3.76, 9.37], [0.0, 1.26, 9.38], [7.12, 5.04, 11.23], [1.78, 1.26, 11.16], [1.78, 3.78, 11.16], [1.78, 2.52, 12.94], [0.0, 3.78, 12.94], [-3.56, 6.3, 12.94], [0.0, 0.0, 14.72], [1.78, 1.26, 14.72], [1.78, 3.78, 14.72], [1.78, 2.52, 16.5], [0.0, 3.78, 16.5], [0.0, 1.26, 16.5], [0.0, 0.0, 18.28], [1.78, 1.26, 18.28], [1.78, 3.78, 18.28], [1.78, 2.52, 20.07], [0.0, 3.78, 20.07], [0.0, 1.26, 20.07], [0.0, 10.05, 21.85], [1.7, 1.39, 21.96], [1.79, 3.96, 21.71], [1.71, 2.37, 23.83], [0.07, 3.67, 23.55], [-0.25, 1.14, 23.89], [0.24, 9.8, 25.38], [-5.29, 6.1, 25.35], [1.66, 3.62, 25.53], [3.56, 5.03, 7.81], [1.78, 6.25, 7.55], [-5.34, 3.82, 7.55], [1.78, 7.55, 9.2], [-3.56, 3.76, 9.37], [0.0, 6.3, 9.38], [-0.0, 5.04, 11.23], [1.78, 6.3, 11.16], [-5.34, 3.78, 11.16], [1.78, 7.56, 12.94], [0.0, 8.82, 12.94], [3.56, 6.3, 12.94], [0.0, 5.04, 14.72], [1.78, 6.3, 14.72], [1.78, 8.82, 14.72], [1.78, 7.56, 16.5], [0.0, 8.82, 16.5], [0.0, 6.3, 16.5], [0.0, 5.04, 18.28], [1.78, 6.3, 18.28], [1.78, 8.82, 18.28], [1.78, 7.56, 20.07], [0.0, 8.82, 20.07], [0.0, 6.3, 20.07], [0.03, 5.08, 21.83], [1.85, 6.43, 21.95], [-5.35, 3.95, 21.72], [1.83, 7.41, 23.82], [0.14, 8.64, 23.62], [-0.11, 6.17, 23.67], [-0.04, 4.93, 25.37], [1.72, 6.1, 25.34], [1.92, 8.66, 25.5], [0.0, 10.07, 7.81], [5.34, 6.25, 7.55], [-1.78, 3.82, 7.55], [-1.78, 2.52, 9.2], [0.0, 3.76, 9.37], [3.56, 6.3, 9.38], [3.56, 5.04, 11.23], [-1.78, 1.26, 11.16], [-1.78, 3.78, 11.16], [-1.78, 2.52, 12.94], [-3.56, 3.78, 12.94], [0.0, 1.26, 12.94], [3.56, 5.04, 14.72], [5.34, 6.3, 14.72], [-1.78, 3.78, 14.72], [-1.78, 2.52, 16.5], [-3.56, 3.78, 16.5], [3.56, 6.3, 16.5], [3.56, 5.04, 18.28], [5.34, 6.3, 18.28], [-1.78, 3.78, 18.28], [-1.78, 2.52, 20.07], [-3.56, 3.78, 20.07], [3.56, 6.3, 20.07], [3.56, 5.01, 21.84], [-1.78, 1.38, 21.81], [-1.78, 3.92, 21.86], [-1.77, 2.6, 23.5], [-3.62, 3.67, 23.53], [3.8, 6.18, 23.86], [3.31, 4.77, 25.31], [3.66, 5.14, 27.24], [-1.77, 3.61, 25.37], [2.22, 7.79, 48.44], [-4.12, 4.88, 48.15], [-2.96, 2.42, 47.84], [6.23, 4.84, 47.72], [-1.0, 5.04, 47.58], [-6.01, 5.72, 47.3], [0.94, 4.2, 47.22], [1.67, 6.13, 47.08], [1.36, 8.72, 46.65], [3.18, 3.46, 46.47], [-2.6, 4.23, 46.6], [4.73, 5.55, 46.49], [-0.5, 7.54, 46.12], [-1.07, 2.23, 45.95], [3.23, 2.39, 45.1], [-2.45, 6.43, 45.04], [-5.3, 6.31, 45.21], [0.52, 4.3, 45.12], [6.0, 4.29, 45.02], [0.47, 7.21, 44.24], [-0.33, 2.48, 44.03], [1.9, 5.56, 43.93], [-5.03, 4.11, 43.71], [3.14, 3.3, 43.59], [-2.03, 3.69, 43.41], [4.95, 6.06, 43.18], [5.62, 4.1, 42.9], [-1.73, 5.62, 42.67], [-6.59, 4.89, 42.54], [0.71, 4.83, 42.35], [2.39, 7.49, 42.3], [-3.89, 5.4, 42.27], [2.2, 2.18, 41.53], [-2.86, 2.2, 41.44], [3.24, 5.4, 40.71], [-3.05, 7.51, 40.67], [-1.38, 4.83, 40.62], [5.93, 4.89, 40.43], [1.08, 5.62, 40.3], [0.83, 9.14, 40.07], [-5.57, 6.04, 39.76], [1.37, 3.68, 39.58], [-3.88, 3.35, 39.35], [4.36, 4.15, 39.25], [-2.53, 5.55, 39.04], [-0.36, 2.47, 38.93], [-1.15, 7.26, 38.75], [3.23, 7.38, 37.89], [4.65, 6.34, 37.88], [1.81, 6.32, 37.91], [0.46, 9.34, 37.89], [-1.11, 4.31, 37.89], [0.49, 2.22, 37.04], [-0.3, 7.52, 36.85], [-5.25, 5.56, 36.73], [2.1, 4.15, 36.53], [-3.88, 3.35, 36.44], [5.1, 3.69, 36.19], [-2.21, 6.04, 36.02], [-1.5, 4.1, 35.71], [5.4, 5.62, 35.48], [0.54, 4.89, 35.35], [-6.41, 4.83, 35.17], [2.39, 2.46, 35.12], [3.23, 5.4, 35.08], [2.2, 7.22, 34.34], [-2.86, 7.24, 34.25], [-3.89, 5.4, 33.52], [-3.05, 2.47, 33.48], [5.74, 4.83, 33.43], [-1.19, 4.89, 33.24], [-6.05, 5.62, 33.11], [0.83, 4.1, 32.88], [1.57, 6.03, 32.61], [1.4, 8.74, 32.32], [3.29, 3.33, 32.26], [-2.77, 4.13, 32.08], [4.59, 5.56, 31.85], [-0.27, 7.51, 31.65], [-1.05, 2.21, 31.65], [3.21, 2.38, 30.8], [-2.53, 6.33, 30.62], [1.73, 1.42, 30.8], [0.45, 4.36, 30.67], [5.97, 4.25, 30.7], [0.44, 7.29, 29.67], [-0.14, 2.48, 29.81], [1.62, 5.51, 28.95], [-5.42, 4.26, 28.81], [3.19, 3.45, 29.41], [-1.99, 3.76, 29.14], [4.98, 6.12, 29.22], [5.16, 4.11, 28.57], [-1.91, 5.74, 28.41], [0.15, 9.81, 27.44], [0.06, 5.04, 27.49], [2.46, 7.47, 28.11], [-3.68, 4.93, 27.4], [-2.68, 2.31, 27.55]], "largest_force_eV_per_A": 0.058}, "notes_on_the_results": {"warnings": ["Bi₁₂GeO₂₀'s bare levels, and so the dipole, are those of its partly filled plane, and may be far from a real surface's. So may the line-up, where the crystals hardly bond.", "The joined cell has rearranged, moving an atom of O in HfO₂ by 2.7 Å, and another search could end elsewhere.", "The crystals have begun to react or mix, and the values include that. These atoms have lost at least half of their shortest bonds to their own crystal, and are bonded to the other: 1 O of HfO₂ (from Hf to Bi).", "The comparison with measurements had no search of the whole zone, and took every spin–orbit shift from r²SCAN, so it doesn't test how the edges of Bi₁₂GeO₂₀ are found here."]}, "run_times": ["structure search with the learned potential PET-MAD and D3 (231 atoms): 1,081 s on 16 vCPUs (AMD EPYC).", "r²SCAN+rVV10 potentials and edges of a bulk crystal in our DFT code, 2 runs (3 to 33 atoms): 7 to 10 s each on 16 vCPUs (AMD EPYC, Intel Xeon).", "HSE06 band edges of a bulk crystal in our DFT code (3 atoms): 8 s on 16 vCPUs (Intel Xeon).", "HSE06 band edges of a bulk crystal in our DFT code (33 atoms): 19 s on 60 vCPUs (AMD EPYC).", "r²SCAN+rVV10 relaxation of a slab in our DFT code, 3 runs (99 to 231 atoms): 78 to 520 s each on 16 vCPUs (AMD EPYC, Intel Xeon).", "r²SCAN+rVV10 single point of a slab in our DFT code (231 atoms): 361 s on 60 vCPUs (Intel Xeon).", "r²SCAN+rVV10 single point of a slab in our DFT code, 2 runs (99 to 132 atoms): 102 to 451 s each on 16 vCPUs (AMD EPYC).", "HSE06 band edges of HfO₂, at listed points and over the zone, in our DFT code (3 atoms): 7 s on 16 vCPUs (Intel Xeon).", "HSE06 band edges of Bi₁₂GeO₂₀, at listed points and over the zone, in our DFT code (33 atoms): 41 s on 16 vCPUs (AMD EPYC).", "HSE06 band edges of Bi₁₂GeO₂₀ over the zone, without and with spin–orbit coupling, each started from r²SCAN, in our DFT code (33 atoms): 782 s on 16 vCPUs (Intel Xeon)."]}